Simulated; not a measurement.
{"title": "Ordered monolayers of R–COOH (R = butyl) on bare monoclinic ZrO₂(001)", "method": "Plane-wave PAW DFT in VASP 6.6.1, at 0 K with no vibrations. rev-vdW-DF2 relaxed the structures, and r²SCAN+rVV10, optB88-vdW and BEEF-vdW are single points on those. The three vdW-DFs use VASP's recommended PAW datasets at 500 eV, and r²SCAN+rVV10 harder ones at 600 eV. The single points have real-space projectors, a dipole correction and on a metal a finer mesh of k-points than the relaxations. Smearing is Gaussian, of 0.15 eV on a metal and otherwise 0.03, and energies are extrapolated to none. At each density, rigid molecules with extended chains were packed from random starts, the learned potential PET-MAD-S with D3 relaxed and varied the best of those, and DFT relaxed the lowest few. The free molecule is the lowest of up to four conformers, with its chain extended. A second search on the potential began from the lowest arrangements of the heads and their protons that it had found with ethyl tails.", "known_errors": "This kind of calculation missed our marks against measured monolayers, each of which was compared at its measured density, or else at the one with the lowest energy per molecule. For 33 layers the change of work function was off by 0.5 to 0.6 eV (69 to 87%, by the functional), mostly too negative, which is about as poor as guessing one value. Only 8 of those were measured from a clean face, and there rev-vdW-DF2 was off by 0.4 eV (56%). The tilts of 22 were off by 23° (109%), mostly too large. The thicknesses of 13 were off by 18%, and the densities of 18 by 19%, both mostly too small. The energies are unchecked. A second, harder search of 55 random layers found a packing over 0.1 eV lower for 3 of them, by up to 0.3 eV (16%). It moved their changes of work function, which depend strongly on the packing, by about 0.14 eV (12%) on average, and by up to 1.6 eV. Finer k-points moved 16 layers' energies by at most 0.02 eV (0.3% on average). The layer is a perfect crystal with at most three molecules in its cell, on a flat face. So small a cell can space the heads unevenly, which overstates a layer's crowding. A real layer has disordered chains, domains and pinholes, and may rebuild the face, as thiolates do on Cu, Ag and Au by binding adatoms. The search started from the stated form of the head, with acidic protons free to move, so another form may be lower. No barrier to forming the layer, or to its falling apart, was calculated. The energies leave out the entropy that a gas loses on binding, and any solvent, so they don't by themselves say which density forms. ", "face": {"name": "bare monoclinic ZrO₂(001)", "made": "The slab was cut from the bulk crystal, with 4 trilayers, of which the lowest is held. Its back is bare and relaxed. It keeps the lattice constants of r²SCAN+rVV10, and was relaxed again in each layer's own cell.", "reference": "In some cells the clean face takes another form, which in rev-vdW-DF2 lowers its energy by 0.14 eV per nm², and changes its work function by +0.34 eV. The energies and changes of work function all count from that form, whose gain per area and vacuum level are from runs in one such cell."}, "molecule": {"formula": "C₅H₁₀O₂", "smiles": "OC(=O)CCCC", "R": "butyl"}, "equation": "R–COOH → RCOO* + H*", "notation": "* marks what is on the face, and a negative energy is downhill from the clean face and the gas. The H* is on one of the face's anions. A tilt is from the face's normal, and the thickness runs from the clean face's highest atom to each molecule's highest, both other than H, and is averaged over the cell's molecules. The change of work function is that of the vacuum level over the face, against that under the slab. It leaves out band bending.", "layers": [{"molecules_per_nm²": 3.73, "area_per_molecule_Å²": 26.8, "molecules_in_the_cell": 1, "k_points": "3×3", "energy_of_the_equation_per_molecule_eV": {"rev-vdW-DF2": -2.43, "r²SCAN+rVV10": -2.69, "optB88-vdW": -2.72, "BEEF-vdW": -1.76}, "energy_per_area_in_rev-vdW-DF2_eV_per_nm²": -9.1, "change_of_work_function_eV": {"rev-vdW-DF2": -1.86, "r²SCAN+rVV10": -1.92, "optB88-vdW": -1.87, "BEEF-vdW": -1.81}, "tilt_of_each_tail_degrees": [59], "thickness_Å": 4.3, "gauche_bonds_within_the_cell's_tails": 0, "each_molecule's_bonds_to_the_face_Å": ["O–Zr 2.27, O–Zr 2.33, O–Zr 2.50"], "packings_relaxed_with_the_potential": 219, "DFT's_other_packings_above_it_eV_per_molecule": [0.04, 0.06], "notes_on_the_results": {"doubts": ["One of the face's O has moved by 0.8 Å under the layer, and the values include that change of the face."]}}, {"molecules_per_nm²": 2.48, "area_per_molecule_Å²": 40.2, "molecules_in_the_cell": 2, "k_points": "2×3", "energy_of_the_equation_per_molecule_eV": {"rev-vdW-DF2": -2.64, "r²SCAN+rVV10": -2.9, "optB88-vdW": -2.91, "BEEF-vdW": -2.13}, "energy_per_area_in_rev-vdW-DF2_eV_per_nm²": -6.6, "change_of_work_function_eV": {"rev-vdW-DF2": -1.82, "r²SCAN+rVV10": -1.85, "optB88-vdW": -1.83, "BEEF-vdW": -1.77}, "tilt_of_each_tail_degrees": [60, 67], "thickness_Å": 4.3, "gauche_bonds_within_the_cell's_tails": 0, "each_molecule's_bonds_to_the_face_Å": ["O–Zr 2.14, O–Zr 2.30", "O–Zr 2.11, O–Zr 2.26"], "packings_relaxed_with_the_potential": 405, "DFT's_other_packings_above_it_eV_per_molecule": [0.12, 0.25], "notes_on_the_results": {"doubts": ["One of the face's O has moved by 2.1 Å under the layer, and the values include that change of the face."]}}], "between_the_densities": {"molecules_per_nm²_with_the_lowest_energy_per_molecule": {"rev-vdW-DF2": 2.48, "r²SCAN+rVV10": 2.48, "optB88-vdW": 2.48, "BEEF-vdW": 2.48}, "one_density_is_within_0.05_eV_of_the_lowest_in_every_method": true, "energy_of_each_added_molecule_eV": {"from 2.48 to 3.73 per nm²": {"rev-vdW-DF2": -2.0, "r²SCAN+rVV10": -2.3, "optB88-vdW": -2.3, "BEEF-vdW": -1.0}}, "note": "An added molecule's energy is a small difference between two layers, which magnifies their errors several times."}, "structure_of_one_layer": {"molecules_per_nm²": 3.73, "cell_Å": [[5.128, 0.0, 0.0], [0.0, 5.232, 0.0], [0.0, 0.0, 36.0]], "atoms_Å": ["O 4.07 3.73 1.00 held", "O 1.31 1.07 1.24 held", "Zr 2.83 5.00 1.90 held", "Zr 0.12 2.43 2.08 held", "O 1.55 3.73 2.69 held", "O 3.70 1.30 2.99 held", "O 3.97 3.98 3.60", "O 0.93 1.58 3.99", "Zr 2.51 2.83 4.51", "Zr 4.82 0.21 4.84", "O 1.26 4.19 5.34", "O 3.25 1.31 5.78", "O 3.65 3.88 6.21", "O 0.50 0.99 6.71", "Zr 2.12 4.99 7.18", "Zr 4.38 2.38 7.51", "O 0.89 3.58 8.00", "O 2.85 1.31 8.46", "O 3.24 3.97 8.87", "O 0.08 1.56 9.37", "Zr 1.69 2.76 9.85", "Zr 4.03 0.16 10.20", "O 0.53 4.22 10.67", "O 2.22 0.95 10.99", "O 4.49 1.61 11.97", "C 4.04 2.76 12.21", "O 3.19 3.39 11.44", "C 4.47 3.49 13.46", "C 5.79 3.01 14.06", "C 5.68 1.76 14.94", "C 7.05 1.26 15.39", "H 3.64 3.40 14.19", "H 4.52 4.56 13.20", "H 6.50 2.82 13.24", "H 6.22 3.83 14.67", "H 5.05 1.98 15.82", "H 5.17 0.96 14.37", "H 6.97 0.38 16.05", "H 7.67 0.97 14.52", "H 7.60 2.04 15.94", "H 1.52 0.22 10.99"]}, "run_times": ["rev-vdW-DF2 relaxation of a molecule in VASP, with the learned potential PET-MAD-S choosing the steps, 2 runs (17 atoms): 191 to 204 s each on 32 vCPUs (AMD EPYC).", "single points of a molecule in VASP, in rev-vdW-DF2, optB88-vdW, BEEF-vdW (17 atoms): 233 s on 32 vCPUs (AMD EPYC).", "single points of a molecule in VASP, in r²SCAN+rVV10 (17 atoms): 247 s on 32 vCPUs (Intel Xeon).", "search over packings with the learned potential PET-MAD-S and D3, 6 runs (35 to 41 atoms): 133 to 221 s each on 16 vCPUs (AMD EPYC, Intel Xeon).", "rev-vdW-DF2 relaxation in VASP, with the learned potential PET-MAD-S choosing the steps, 5 runs (24 to 41 atoms): 270 to 512 s each on 16 vCPUs (AMD EPYC).", "single points in VASP, in rev-vdW-DF2, optB88-vdW, BEEF-vdW, 2 runs (24 to 41 atoms): 359 to 408 s each on 16 vCPUs (AMD EPYC).", "single points in VASP, in r²SCAN+rVV10, 4 runs (24 to 106 atoms): 184 to 1,366 s each on 32 vCPUs (AMD EPYC, Intel Xeon).", "single points in VASP, in rev-vdW-DF2, with spin (41 atoms): 212 s on 16 vCPUs (AMD EPYC).", "search over packings with the learned potential PET-MAD-S and D3, 7 runs (94 to 106 atoms): 541 to 1,100 s each on 32 vCPUs (AMD EPYC, Intel Xeon).", "rev-vdW-DF2 relaxation in VASP, with the learned potential PET-MAD-S choosing the steps, 5 runs (72 to 106 atoms): 754 to 1,946 s each on 32 vCPUs (AMD EPYC).", "single points in VASP, in rev-vdW-DF2, optB88-vdW, BEEF-vdW, 2 runs (72 to 106 atoms): 792 to 976 s each on 32 vCPUs (AMD EPYC).", "single points in VASP, in rev-vdW-DF2, with spin (106 atoms): 946 s on 32 vCPUs (AMD EPYC)."]}